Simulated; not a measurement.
{"formula": "KLuPo2", "space_group": "P6_3/mmc", "property": "band gap", "method": {"name": "HSE06, without phonons or spin–orbit coupling, but for the values that name the coupling", "program": "dft", "known_error": "We have no test against measurement on compounds of Po or At, and in our tests on 56 of Tl, Pb or Bi, HSE06 without spin–orbit coupling missed the measured gap by 0.5 eV on average, and was usually too wide."}, "notes": ["The change that spin–orbit coupling makes to the gap is from HSE06 made self-consistent with it.", "The gap with the coupling is the one to compare with measurement.", "In our tests on 16 gaps under 4 eV, HSE06 with the coupling was 0.2 eV narrower than measured on average, and it can be 1 eV narrower in an ionic crystal.", "The remaining notes are on the crystal's structure and ground state.", "Nearly all the compounds of Po from which the hull is built are copies of like elements' compounds, so a missing competing phase is likelier than usual."], "values": {"band_gap_eV": 1.75, "gap_type": "indirect", "valence_top_at": "Γ", "conduction_bottom_at": "M", "least_direct_gap_eV": 2.13, "least_direct_gap_at": "Γ", "band_gap_with_spin_orbit_eV": 0.85, "least_direct_gap_with_spin_orbit_eV": 1.23}, "structure": {"cell": {"a": 4.477, "c": 16.715}, "sites": [["K", "2c", "1/3", "2/3", 0.25], ["Lu", "2a", 0, 0, 0], ["Po", "4f", "1/3", "2/3", 0.6044]], "relaxed_in": "r²SCAN+rVV10", "starting_structure": "a guess, made by putting other elements into a structure that a learned potential had relaxed, and scaling its cell"}, "ground_state": {"method": "r²SCAN+rVV10", "program": "dft", "energy_above_hull_meV_per_atom": 8, "band_gap_eV": 1.42, "band_gap_with_spin_orbit_eV": 0.6, "magnetic_order": "none"}, "notes_on_the_results": {"notes": ["The remaining notes are on the crystal's structure and ground state.", "The crystal lies 8 meV per atom above another structure of this formula, one built by analogy with a form of KErTe₂, in space group R-3m."]}, "run_times": {"this_property": ["HSE06 single point with band energies (8 atoms, 72 k-points, bands at 1 k-point): 1.7 min on 16 vCPUs (Intel Xeon).", "HSE06 single point (8 atoms, 16 k-points): 22 s on 16 vCPUs (Intel Xeon).", "HSE06+SOC single point (8 atoms, 16 k-points): 2.0 min on 16 vCPUs (AMD EPYC).", "Together these used 64 vCPU-minutes."]}}